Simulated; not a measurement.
{"property": "local vibrational modes of a defect", "host": "zinc-blende GaP", "formula": "GaP", "defect": "Cd on a site of Ga paired with O on a site of P", "symbol": "Cd_Ga–O_P", "charge": "-2", "space_group_of_the_host": "F-43m", "series": ["Local modes of O on a site of P paired with another defect, in zinc-blende GaP", "Local modes of Cd_Ga–O_P in zinc-blende GaP, by charge", "Local modes of Cd_Ga–O_P(-2) across hosts"], "method": "Every value is calculated by DFT, and not measured, in the plane-wave PAW program VASP 6.6.1, and is in the meta-GGA r²SCAN unless it's under another method's name. The cell has 64 sites, on the lattice of r²SCAN in our DFT code, with a shifted 2×2×2 k-mesh, a cutoff of 500 eV and the PAW files Cd_GW, Ga_d_GW, O_GW_new and P_GW. Its charge has a uniform background, and its forces no correction for that. Each run began with a rough one in PBEsol, from neutral atoms, whose mismatch in charge can set off a BRMIX warning there. The form and spin that it starts from were the lowest at this charge in HSE06, in a search of many sites, shapes and spins in our DFT code, on an earlier build, in which this charge is stable for some Fermi levels. That leaves out states whose carrier spreads into the host's bands. Such a search misses a lower form in about 4% of cases. r²SCAN relaxed that start, and moved the light atom (O#1) by ±0.02 Å along three axes. The other force constants began as the perfect supercell's in r²SCAN, with guessed springs for new bonds. Those that a local mode needs were then calculated, by further moves along it, until at least 95% of it lay along calculated moves. That analysis is by our own code. To compare methods, r²SCAN, the screened hybrid HSE06 and the GGAs PBEsol and RPBE were each set to relax the defect in a cell of 64 sites with one k-point, and to move it there along the highest of those modes, up to three (only the highest of a degenerate set), allowing for a small change in their shape. All keep that one lattice. Each method's own would change its values. There is no dispersion term, spin–orbit coupling, temperature or zero-point expansion of the lattice.", "lab_check": "For modes of heavier atoms, r²SCAN passed a check against 45 measured lines in semiconductors, with none in an oxide. It found no mode for one. Its harmonic values of the rest were 2.0% off on average and 9% at worst, and its changes between defects in one host were 8% off, with the right sign in 269 of the 270 that were over 3%. HSE06 was about 2% off, and PBEsol and RPBE 3 to 4% too low. Over both H and heavier atoms, 45 isotope shifts were 4.6% off. Most of the measured lines were read in abstracts, reviews and tables, and no mode in a gap of the host's bands was among them.", "known_error": "No larger cell was tried in this host. In silicon, a cell of this size with this k-mesh mostly gave wavenumbers up to 3% lower than one of 216 sites, and another structure for H beside Pt or Ag. Harder PAW files at 950 eV changed 115 defects' modes by 0.5% on average and 7% at most. Moving every atom changed three defects' by at most 0.2%. A mode near a band's edge can count as local in one cell and not in another, and one can be missed if it's weakly localised, above all in a gap, or if it lies mostly on a displaced neighbour. Under 1,000 cm⁻¹ HSE06's values, which come from its forces, are now and then rough. ", "definitions": "A local mode here lies outside the perfect crystal's phonon bands (over 1% above their top, or in a gap and 2.5% clear of them), and has at least 30% of its kinetic energy on the light atoms and their neighbours. The defect's other atoms may have modes of their own, which are given apart, and only where they were calculated and lie over 2% above the bands. The point group is that of the atoms within about 3 Å of the defect, to 0.05 Å. Modes that it makes degenerate are given as one, at their mean, since the cell's shape and its k-points can split them, and can lower the point group too. Wavenumbers are harmonic unless they're called anharmonic, and are for each element's commonest isotope. Whether a mode shows in infrared absorption or Raman scattering isn't calculated. A light atom's force constants and own wavenumbers are with every other atom held, along its three principal axes, and aren't lines of a spectrum. Its quartiles are those of the wavenumbers among which its kinetic energy along that axis is shared once all atoms move. Inside the host's bands these are rough, since they rest mostly on the perfect crystal's force constants, and are no sharp lines. A small v is a vacancy.", "structure_in_r²SCAN": {"shape": "One O lies 0.97 Å from a 4-fold site of P, with 2 Ga at 1.87 Å and 1 Cd at 2.32 Å. One Cd lies 0.67 Å from a 4-fold site of Ga, with 1 O at 2.32 Å, 3 P at 2.57 to 2.73 Å and 1 Ga at 2.80 Å. Those two atoms are 2.32 Å apart.", "point_group": "Cs", "atoms_Å": {"O#1": "0.000 0.000 0.000", "Ga#2": "-1.426 0.580 1.056", "Ga#3": "1.055 0.579 -1.428", "Cd#4": "0.690 -2.109 0.688"}, "largest_force_left_eV/Å": 0.01}, "electrons_in_r²SCAN": {"net_spin_μB": 0, "least_gap_within_one_spin_at_the_k_point_eV": 1.22, "energies_of_other_net_spins_above_it_unrelaxed_with_64_sites_and_one_k_point_eV": {"2 μB": 1.34}}, "top_of_the_host's_phonon_bands_in_r²SCAN": "398 cm⁻¹, from the force constants of a perfect cell of 216 sites. Those lack the long-range field of the longest longitudinal optical waves, which may lie higher, or in a gap. Without that field a gap among the optical bands can also close, and a mode in it then isn't listed.", "local_modes": [{"r²SCAN_wavenumber_cm⁻¹": 651, "degeneracy": 1, "lies": "64% above the host's phonon bands", "shares_of_its_kinetic_energy": {"O#1": 0.9, "Ga#2": 0.05, "Ga#3": 0.05}, "moves_for_a_longest_of_1": {"O#1": "0.71 0.00 -0.71", "Ga#2": "-0.08 0.03 0.06", "Ga#3": "-0.06 -0.03 0.08"}, "changes_of_bonds_with_those_moves": {"O#1–Ga#2": 1.05, "O#1–Ga#3": -1.05}, "direction_of_O#1's_move": "0° from a ⟨110⟩ direction", "isotopes_in_r²SCAN": [{"change": "¹⁸O in place of ¹⁶O at O#1", "wavenumber_cm⁻¹": 618, "shift_cm⁻¹": -33.4}], "by_method_with_64_sites_and_one_k_point_cm⁻¹": {"r²SCAN": 632, "HSE06": 639, "PBEsol": 535, "RPBE": 550}, "methods'_range_as_%_of_their_mean": 17.6}], "light_atoms_in_r²SCAN": [{"atom": "O#1", "neighbours_Å": {"Ga#2": 1.867, "Ga#3": 1.867, "Cd#4": 2.323}, "principal_axes": [{"axis": "-0.71 0.00 0.71", "force_constant_eV/Å²": 22.5, "own_wavenumber_cm⁻¹": 619, "quartiles_cm⁻¹": [650, 650, 650]}, {"axis": "0.25 -0.93 0.25", "force_constant_eV/Å²": 7.06, "own_wavenumber_cm⁻¹": 347, "quartiles_cm⁻¹": [340, 380, 400]}, {"axis": "0.66 0.36 0.66", "force_constant_eV/Å²": 1.48, "own_wavenumber_cm⁻¹": 159, "quartiles_cm⁻¹": [130, 160, 160]}]}], "bonds_by_method_with_64_sites_and_one_k_point_Å": {"mean from O#1 to Ga#2 and Ga#3": {"r²SCAN": 1.876, "HSE06": 1.864, "PBEsol": 1.908, "RPBE": 1.911}}, "host_crystal": {"primitive_cell_Å": ["2.7260 -2.7260 0.0000", "-2.7260 0.0000 -2.7260", "2.7260 2.7260 0.0000"], "supercell_matrices": {"64 sites": [[-2, -4, -2], [-2, 0, 2], [-2, 0, -2]]}}, "run_times": ["r²SCAN relaxation, force constants and local modes, in VASP, in the small cell, on a 2×2×2 k-mesh (64 atoms): 1,927 s on 32 vCPUs (AMD EPYC).", "r²SCAN relaxation and displacements, in VASP, in the small cell (64 atoms): 1,283 s on 16 vCPUs (AMD EPYC).", "HSE06 relaxation and displacements, in VASP, in the small cell (64 atoms): 1,283 s on 32 vCPUs (AMD EPYC).", "PBEsol relaxation and displacements, in VASP, in the small cell (64 atoms): 489 s on 16 vCPUs (Intel Xeon).", "RPBE relaxation and displacements, in VASP, in the small cell (64 atoms): 547 s on 16 vCPUs (AMD EPYC).", "r²SCAN single point at another spin, in VASP, in the small cell (64 atoms): 209 s on 16 vCPUs (AMD EPYC)."]}